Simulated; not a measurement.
{"material": "Pnma Sb₂Se₃(100) on Fdd2 Sr₃As₄(110)", "family": "junctions of semiconductors and insulators", "design": {"substrate": "Sr3As4", "film": "Sb2Se3", "fit": 1}, "method": "One abrupt interface between two stoichiometric slabs in vacuum, at 0 K, with the film strained to the substrate. Indices are on the axes of each space group's standard setting. Each crystal was relaxed beforehand in r²SCAN+rVV10 in VASP. The learned potential PET-MAD ranked its faces and endings, and with D3 chose the arrangement, and but for magnetic metals and some other magnets set the film's thinning and inner displacements and each slab's far face, which DFT holds as they are. r²SCAN+rVV10 in our DFT code (PAW, 480 eV, dipole correction) relaxed up to 6 Å on each side of the interface, and the same atoms of each slab alone, for up to three pairs of endings. The values are those of the pair with the highest work of separation less the cost of its two cuts, which is the potential's less what the bare slabs gain in DFT. Band edges are those of the unstrained bulk crystals in HSE06, plus any spin–orbit shift from r²SCAN in VASP, lined up by the atoms' potentials in each slab's middle, and followed to the interface along any field there.", "check_against_measurements": {"summary": "The valence offsets were compared with published measurements on 103 pairs, whatever face was measured, and the conduction offsets on 40, many of them derived from measured gaps. They were 0.91 and 0.93 eV off (root mean square). Half of the valence offsets were within 0.38 eV, but 19 missed by over 1 eV, and the worst by 3.9 eV. Sorted afterwards, those with a face that is said to be made neutral by a partly filled plane, or with a warning of a field, did no better than predicting no change, and those with a gap of over 6 eV were about 1.2 eV off. The work and the dipole are unchecked. About a fifth of the library was added after this comparison: most of its magnets, ordered alloys and semimetals, every crystal of over 24 atoms, and those with Pr, Nd or a noble gas.", "properties": {"valence offset": {"bar": "missed, with a mean error in a change of 0.92 eV, against a bar of 0.35 and 1.76 for predicting no change", "least_change_taken_as_resolved": "0.95 eV"}, "conduction offset": {"bar": "missed, with a mean error in a change of 0.70 eV, against a bar of 0.35 and 1.42 for predicting no change", "least_change_taken_as_resolved": "0.95 eV"}}}, "known_limit": "Our DFT code often warns that a k-mesh, which is shifted off Γ, lacks the crystal's symmetry. For 107 bulk crystals with that warning, the HSE06 gaps were within 0.1 eV of VASP's. Its effect on the slabs is untested.", "warnings": ["Nothing tests how far the two crystals would react in time, or whether this interface could be grown. Other faces, endings or oxygen contents can give very different values."], "caution": "Some of these results are doubtful; see the notes after them.", "substrate": {"formula": "Sr3As4", "space_group": "Fdd2", "lattice_lengths_A": [14.872, 17.891, 5.984], "face": "(110)", "cells_in_the_ending": 1, "outer_planes_before_relaxing": "As, Sr₂ at 0.9 Å, As₃ at 1.8 Å, Sr₂ at 2.8 Å (the cut goes through a plane of As₂, and leaves it partly filled, with As)", "on_the_relaxed_bare_face": "each element's outermost atom lies at a depth of 0.0 Å for As and 0.8 Å for Sr", "hse06_gap_eV": 1.13, "r2scan_rvv10_gap_without_spin_orbit_coupling_eV": 0.83, "spin_orbit_coupling_included": true, "bare_ionisation_energy_eV": 4.06, "bare_electron_affinity_eV": 2.93}, "film": {"formula": "Sb2Se3", "space_group": "Pnma", "lattice_lengths_A": [11.993, 3.991, 11.636], "face": "(100)", "cells_in_the_ending": 1, "outer_planes_before_relaxing": "Se, SbSe at 0.9 Å, SbSe at 2.0 Å, SbSe at 3.0 Å", "on_the_relaxed_bare_face": "each element's outermost atom lies at a depth of 0.0 Å for Se and 0.8 Å for Sb", "note": "The lattice lengths are the unstrained crystal's, and the bare levels the strained film's.", "hse06_gap_eV": 1.34, "r2scan_rvv10_gap_without_spin_orbit_coupling_eV": 1.12, "spin_orbit_coupling_included": true, "bare_ionisation_energy_eV": 5.47, "bare_electron_affinity_eV": 4.13}, "fit": "3 cells of Sb₂Se₃(100) on 2 of Sr₃As₄(110), with [001] along [1-10], in 139.2 Å² and 232 atoms; the film is strained by +0.0% and −0.1% in the plane and +0.1% along its normal", "values": {"valence_offset_eV": -0.7, "conduction_offset_eV": -0.49, "work_of_separation_J_per_m2": 0.57, "shortest_distance_across_A": 2.63, "interface_dipole_eV": 0.71, "alignment": "staggered (type II), with the lower conduction edge in Sb₂Se₃ and the higher valence edge in Sr₃As₄"}, "standard_errors": {}, "definitions": {"valence_offset_eV": "The film's valence edge less the substrate's.", "conduction_offset_eV": "The film's conduction edge less the substrate's.", "work_of_separation_J_per_m2": "The energy to part the interface into two relaxed slabs, with the film still strained.", "shortest_distance_across_A": "The shortest distance between an atom of the substrate and one of the film.", "interface_dipole_eV": "How far joining raises the film's levels against the substrate's, from where a common vacuum level puts them."}, "search": ["the learned potential PET-MAD, with D3's dispersion, relaxed 32 placings, and has a work of separation of 0.63 J/m² for this one", "Sr₃As₄ ends, before relaxing and in one cell of its face, in As, Sr₂ at 0.9 Å, As₃ at 1.8 Å, Sr₂ at 2.8 Å (the cut goes through a plane of As₂, and leaves it partly filled, with As)", "Sb₂Se₃ ends, before relaxing and in one cell of its face, in Se, SbSe at 0.9 Å, SbSe at 2.0 Å, SbSe at 3.0 Å"], "other_endings": [], "bonding": "shortest distance across 2.63 Å (Sb–As, the film's atom first); contacts within 1.17 times their covalent radii and 0.7 Å of both atoms' shortest: Sb–As 0.7 per nm² at 2.63 Å, Se–Sr 5.0 per nm² at 2.96–3.41 Å, Sb–Sr 0.7 per nm² at 3.44 Å", "structure": {"cell_A": [[0.0, 11.632, 0.0], [-11.967, 0.0, 0.0], [0.0, 0.0, 60.48]], "symbols": "As Sr Sr As As As Sr Sr As As As Sr Sr As As Sr Sr As As As Sr Sr As As As Sr Sr As As Sr Sr As As As Sr Sr As As As Sr Sr As As Sr Sr As As As Sr Sr As As As Sr Sr As As Sr Sr As As As Sr Sr As As As Sr Sr As As Sr Sr As As As Sr Sr As As As Sr Sr As As Sr Sr As As As Sr Sr As As As Sr Sr As As Sr Sr As As As Sr Sr As As As Sr Sr As Se Sb Se Se Sb Sb Se Se Sb Se Se Sb Se Se Sb Sb Se Se Sb Se Se Sb Se Se Sb Sb Se Se Sb Se Se Sb Se Se Sb Sb Se Se Sb Se Se Sb Se Se Sb Sb Se Se Sb Se Se Sb Se Se Sb Sb Se Se Sb Se Se Sb Se Se Sb Sb Se Se Sb Se Se Sb Se Se Sb Sb Se Se Sb Se Se Sb Se Se Sb Sb Se Se Sb Se Se Sb Se Se Sb Sb Se Se Sb Se Se Sb Se Se Sb Sb Se Se Sb Se Se Sb Se Se Sb Sb Se Se Sb Se", "substrate_atoms": 112, "positions_from_the_learned_potential_A": [[-11.87, 8.87, 6.69], [-4.64, 6.18, 7.54], [-0.08, 0.09, 7.66], [-6.02, 3.26, 8.25], [-1.54, 5.22, 8.37], [-4.28, 9.26, 8.47], [-2.99, 2.77, 9.56], [-1.42, 8.39, 9.38], [-4.43, 7.59, 10.4], [-1.68, 0.03, 10.23], [-5.95, 1.85, 10.38], [-0.16, 4.96, 11.28], [-4.64, 10.7, 11.35], [-0.11, 7.98, 12.19], [-3.1, 4.15, 12.33], [-1.65, 1.41, 13.19], [-3.14, 7.19, 13.24], [-2.98, 10.29, 14.11], [-4.6, 0.53, 14.16], [-1.48, 4.54, 14.17], [-5.98, 9.51, 15.12], [-4.48, 3.69, 15.12], [-1.48, 2.84, 16.08], [-4.6, 6.85, 16.09], [-2.98, 8.72, 16.13], [-3.14, 0.19, 17.01], [-1.65, 5.97, 17.06], [-3.1, 3.23, 17.91], [-0.11, 11.03, 18.05], [-4.64, 8.29, 18.9], [-0.15, 2.43, 18.95], [-5.97, 5.54, 19.83], [-1.61, 7.41, 19.88], [-4.47, 11.42, 19.88], [-2.98, 4.75, 20.84], [-1.49, 10.57, 20.84], [-4.47, 9.72, 21.8], [-1.61, 2.1, 21.81], [-5.97, 3.97, 21.85], [-0.15, 7.07, 22.73], [-4.64, 1.22, 22.78], [-0.11, 10.11, 23.63], [-3.08, 6.3, 23.73], [-1.65, 3.54, 24.65], [-3.09, 9.33, 24.64], [-2.97, 0.8, 25.52], [-4.69, 2.63, 25.5], [-1.46, 6.66, 25.58], [-6.0, 11.54, 26.52], [-4.44, 6.0, 26.51], [-1.42, 5.0, 27.55], [-4.53, 9.02, 27.43], [-3.06, 10.97, 27.58], [-3.59, 2.55, 28.26], [-1.68, 8.23, 28.63], [-3.05, 5.49, 29.26], [-5.89, 8.87, 6.69], [-10.63, 6.18, 7.54], [-6.06, 0.09, 7.66], [-0.03, 3.26, 8.25], [-7.53, 5.22, 8.37], [-10.27, 9.26, 8.47], [-8.97, 2.77, 9.56], [-7.41, 8.39, 9.38], [-10.41, 7.59, 10.4], [-7.66, 0.03, 10.23], [-11.93, 1.85, 10.38], [-6.14, 4.96, 11.28], [-10.63, 10.7, 11.35], [-6.09, 7.98, 12.19], [-9.08, 4.15, 12.33], [-7.63, 1.41, 13.19], [-9.13, 7.19, 13.24], [-8.96, 10.29, 14.11], [-10.58, 0.53, 14.16], [-7.47, 4.54, 14.17], [-11.96, 9.51, 15.12], [-10.46, 3.69, 15.12], [-7.47, 2.84, 16.08], [-10.58, 6.85, 16.09], [-8.96, 8.72, 16.13], [-9.13, 0.19, 17.01], [-7.63, 5.97, 17.06], [-9.08, 3.23, 17.91], [-6.09, 11.03, 18.05], [-10.62, 8.29, 18.9], [-6.13, 2.43, 18.95], [-11.95, 5.54, 19.83], [-7.59, 7.41, 19.88], [-10.46, 11.42, 19.88], [-8.97, 4.75, 20.84], [-7.47, 10.57, 20.84], [-10.46, 9.72, 21.8], [-7.59, 2.1, 21.81], [-11.95, 3.97, 21.85], [-6.13, 7.07, 22.73], [-10.62, 1.22, 22.78], [-6.09, 10.11, 23.63], [-9.09, 6.24, 23.78], [-7.65, 3.55, 24.6], [-9.16, 9.28, 24.64], [-8.95, 0.74, 25.47], [-10.6, 2.61, 25.69], [-7.46, 6.68, 25.59], [-0.01, 0.03, 26.75], [-10.47, 5.84, 26.57], [-7.27, 5.07, 27.5], [-10.59, 9.0, 27.44], [-8.99, 10.86, 27.5], [-8.76, 2.38, 28.23], [-7.59, 8.25, 28.5], [-8.97, 5.56, 29.27], [-4.37, 7.29, 53.79], [-6.37, 8.99, 52.92], [-6.37, 4.23, 52.98], [-4.37, 11.07, 51.79], [-4.38, 5.47, 51.73], [-6.37, 1.64, 50.81], [-6.37, 8.02, 50.54], [-4.37, 3.1, 49.71], [-4.37, 9.94, 49.47], [-6.36, 0.13, 48.64], [-4.37, 5.95, 47.68], [-6.36, 4.14, 46.9], [-6.36, 8.88, 46.69], [-4.37, 2.21, 45.8], [-4.37, 7.52, 45.52], [-6.36, 11.51, 44.8], [-6.36, 5.18, 44.52], [-4.37, 10.15, 43.63], [-4.37, 3.26, 43.41], [-6.36, 1.45, 42.63], [-4.37, 7.26, 41.68], [-6.36, 9.08, 40.9], [-6.36, 4.33, 40.69], [-4.37, 11.0, 39.79], [-4.37, 5.69, 39.52], [-6.36, 1.7, 38.79], [-6.36, 8.03, 38.52], [-4.37, 3.07, 37.62], [-4.37, 9.95, 37.41], [-6.36, 0.13, 36.63], [-4.37, 5.87, 35.65], [-6.45, 3.78, 34.84], [-6.37, 8.97, 34.54], [-4.47, 2.06, 33.73], [-4.43, 7.48, 33.57], [-6.32, 11.51, 31.73], [-6.35, 5.22, 32.49], [-4.24, 9.94, 31.22], [-4.17, 3.41, 31.52], [-6.18, 1.32, 29.53], [-8.36, 7.29, 53.79], [-10.36, 8.99, 52.92], [-10.36, 4.23, 52.98], [-8.36, 11.07, 51.79], [-8.36, 5.47, 51.73], [-10.36, 1.64, 50.81], [-10.35, 8.02, 50.54], [-8.36, 3.1, 49.71], [-8.36, 9.94, 49.47], [-10.35, 0.13, 48.64], [-8.36, 5.95, 47.68], [-10.35, 4.14, 46.9], [-10.35, 8.88, 46.69], [-8.36, 2.21, 45.8], [-8.36, 7.52, 45.52], [-10.35, 11.51, 44.8], [-10.35, 5.18, 44.52], [-8.36, 10.15, 43.63], [-8.36, 3.26, 43.41], [-10.35, 1.45, 42.63], [-8.36, 7.26, 41.68], [-10.35, 9.08, 40.9], [-10.35, 4.33, 40.69], [-8.36, 11.0, 39.79], [-8.36, 5.69, 39.52], [-10.35, 1.7, 38.79], [-10.35, 8.03, 38.52], [-8.36, 3.07, 37.62], [-8.36, 9.95, 37.41], [-10.35, 0.13, 36.63], [-8.36, 5.79, 35.64], [-10.2, 3.7, 34.81], [-10.37, 8.96, 34.52], [-8.31, 2.11, 33.79], [-8.34, 7.41, 33.59], [-10.4, 11.31, 32.12], [-10.3, 5.09, 32.5], [-8.32, 9.89, 31.06], [-8.33, 3.89, 31.25], [-10.78, 1.3, 30.08], [-0.38, 7.29, 53.79], [-2.38, 8.99, 52.92], [-2.38, 4.23, 52.98], [-0.38, 11.07, 51.79], [-0.39, 5.47, 51.73], [-2.38, 1.64, 50.81], [-2.38, 8.02, 50.54], [-0.38, 3.1, 49.71], [-0.39, 9.94, 49.47], [-2.37, 0.13, 48.64], [-0.38, 5.95, 47.68], [-2.38, 4.14, 46.9], [-2.38, 8.88, 46.69], [-0.38, 2.21, 45.8], [-0.38, 7.52, 45.52], [-2.38, 11.51, 44.8], [-2.38, 5.18, 44.52], [-0.38, 10.15, 43.63], [-0.38, 3.26, 43.41], [-2.38, 1.45, 42.63], [-0.38, 7.26, 41.68], [-2.37, 9.08, 40.9], [-2.37, 4.33, 40.69], [-0.38, 11.0, 39.79], [-0.38, 5.69, 39.52], [-2.37, 1.7, 38.79], [-2.37, 8.03, 38.52], [-0.38, 3.07, 37.62], [-0.38, 9.95, 37.41], [-2.37, 0.13, 36.63], [-0.38, 5.87, 35.63], [-2.38, 4.16, 35.01], [-2.39, 8.92, 34.61], [-0.23, 2.02, 33.61], [-0.35, 7.48, 33.58], [-2.46, 11.14, 32.75], [-2.37, 5.07, 32.52], [-0.57, 9.9, 31.31], [-0.38, 3.18, 31.3], [-2.35, 1.49, 30.71]], "relaxed_positions_A": [[-11.87, 8.87, 6.69], [-4.64, 6.18, 7.54], [-0.08, 0.09, 7.66], [-6.02, 3.26, 8.25], [-1.54, 5.22, 8.37], [-4.28, 9.26, 8.47], [-2.99, 2.77, 9.56], [-1.42, 8.39, 9.38], [-4.43, 7.59, 10.4], [-1.68, 0.03, 10.23], [-5.95, 1.85, 10.38], [-0.16, 4.96, 11.28], [-4.64, 10.7, 11.35], [-0.11, 7.98, 12.19], [-3.1, 4.15, 12.33], [-1.65, 1.41, 13.19], [-3.14, 7.19, 13.24], [-2.98, 10.29, 14.11], [-4.6, 0.53, 14.16], [-1.48, 4.54, 14.17], [-5.98, 9.51, 15.12], [-4.48, 3.69, 15.12], [-1.48, 2.84, 16.08], [-4.6, 6.85, 16.09], [-2.98, 8.72, 16.13], [-3.14, 0.19, 17.01], [-1.65, 5.97, 17.06], [-3.1, 3.23, 17.91], [-0.11, 11.03, 18.05], [-4.64, 8.29, 18.9], [-0.15, 2.43, 18.95], [-5.97, 5.54, 19.83], [-1.61, 7.41, 19.88], [-4.47, 11.42, 19.88], [-2.98, 4.75, 20.84], [-1.49, 10.57, 20.84], [-4.47, 9.72, 21.8], [-1.61, 2.1, 21.81], [-5.97, 3.97, 21.85], [-0.15, 7.07, 22.73], [-4.64, 1.22, 22.78], [-0.11, 10.11, 23.63], [-3.08, 6.3, 23.75], [-1.65, 3.55, 24.63], [-3.11, 9.32, 24.66], [-2.98, 0.78, 25.5], [-4.69, 2.66, 25.49], [-1.47, 6.63, 25.64], [-5.99, 11.55, 26.52], [-4.44, 5.94, 26.54], [-1.39, 4.96, 27.59], [-4.53, 9.01, 27.51], [-3.04, 10.96, 27.57], [-3.51, 2.52, 28.21], [-1.65, 8.2, 28.6], [-3.06, 5.47, 29.32], [-5.89, 8.87, 6.69], [-10.63, 6.18, 7.54], [-6.06, 0.09, 7.66], [-0.03, 3.26, 8.25], [-7.53, 5.22, 8.37], [-10.27, 9.26, 8.47], [-8.97, 2.77, 9.56], [-7.41, 8.39, 9.38], [-10.41, 7.59, 10.4], [-7.66, 0.03, 10.23], [-11.93, 1.85, 10.38], [-6.14, 4.96, 11.28], [-10.63, 10.7, 11.35], [-6.09, 7.98, 12.19], [-9.08, 4.15, 12.33], [-7.63, 1.41, 13.19], [-9.13, 7.19, 13.24], [-8.96, 10.29, 14.11], [-10.58, 0.53, 14.16], [-7.47, 4.54, 14.17], [-11.96, 9.51, 15.12], [-10.46, 3.69, 15.12], [-7.47, 2.84, 16.08], [-10.58, 6.85, 16.09], [-8.96, 8.72, 16.13], [-9.13, 0.19, 17.01], [-7.63, 5.97, 17.06], [-9.08, 3.23, 17.91], [-6.09, 11.03, 18.05], [-10.62, 8.29, 18.9], [-6.13, 2.43, 18.95], [-11.95, 5.54, 19.83], [-7.59, 7.41, 19.88], [-10.46, 11.42, 19.88], [-8.97, 4.75, 20.84], [-7.47, 10.57, 20.84], [-10.46, 9.72, 21.8], [-7.59, 2.1, 21.81], [-11.95, 3.97, 21.85], [-6.13, 7.07, 22.73], [-10.62, 1.22, 22.78], [-6.09, 10.11, 23.63], [-9.08, 6.26, 23.79], [-7.64, 3.56, 24.59], [-9.14, 9.29, 24.65], [-8.94, 0.74, 25.45], [-10.59, 2.62, 25.67], [-7.46, 6.68, 25.63], [0.01, -0.02, 26.64], [-10.48, 5.83, 26.56], [-7.29, 5.07, 27.53], [-10.56, 8.97, 27.5], [-9.01, 10.88, 27.51], [-8.8, 2.39, 28.2], [-7.57, 8.27, 28.51], [-9.0, 5.6, 29.3], [-4.36, 7.27, 53.8], [-6.36, 8.97, 52.93], [-6.36, 4.21, 52.99], [-4.36, 11.04, 51.8], [-4.36, 5.45, 51.74], [-6.36, 1.62, 50.82], [-6.35, 8.0, 50.55], [-4.36, 3.08, 49.72], [-4.36, 9.92, 49.48], [-6.35, 0.11, 48.65], [-4.36, 5.93, 47.69], [-6.35, 4.12, 46.91], [-6.35, 8.86, 46.7], [-4.36, 2.19, 45.81], [-4.36, 7.5, 45.53], [-6.35, 11.49, 44.81], [-6.35, 5.16, 44.53], [-4.36, 10.12, 43.64], [-4.36, 3.24, 43.42], [-6.35, 1.43, 42.64], [-4.36, 7.24, 41.69], [-6.35, 9.05, 40.91], [-6.35, 4.31, 40.7], [-4.36, 10.98, 39.8], [-4.36, 5.67, 39.53], [-6.35, 1.68, 38.8], [-6.35, 8.01, 38.53], [-4.36, 3.05, 37.63], [-4.36, 9.93, 37.42], [-6.35, 0.11, 36.64], [-4.33, 5.88, 35.67], [-6.39, 3.74, 34.8], [-6.34, 8.93, 34.58], [-4.41, 2.13, 33.78], [-4.41, 7.46, 33.58], [-6.3, 11.6, 31.72], [-6.34, 5.26, 32.54], [-4.26, 9.95, 31.22], [-4.14, 3.46, 31.46], [-6.18, 1.37, 29.51], [-8.35, 7.27, 53.8], [-10.35, 8.97, 52.93], [-10.35, 4.21, 52.99], [-8.35, 11.04, 51.8], [-8.35, 5.45, 51.74], [-10.35, 1.62, 50.82], [-10.34, 8.0, 50.55], [-8.35, 3.08, 49.72], [-8.35, 9.92, 49.48], [-10.34, 0.11, 48.65], [-8.35, 5.93, 47.69], [-10.34, 4.12, 46.91], [-10.34, 8.86, 46.7], [-8.35, 2.19, 45.81], [-8.35, 7.5, 45.53], [-10.34, 11.49, 44.81], [-10.34, 5.16, 44.53], [-8.35, 10.12, 43.64], [-8.35, 3.24, 43.42], [-10.34, 1.43, 42.64], [-8.35, 7.24, 41.69], [-10.34, 9.05, 40.91], [-10.34, 4.31, 40.7], [-8.35, 10.98, 39.8], [-8.35, 5.67, 39.53], [-10.34, 1.68, 38.8], [-10.34, 8.01, 38.53], [-8.35, 3.05, 37.63], [-8.35, 9.93, 37.42], [-10.34, 0.11, 36.64], [-8.38, 5.82, 35.68], [-10.16, 3.73, 34.82], [-10.37, 8.97, 34.55], [-8.3, 2.1, 33.8], [-8.32, 7.4, 33.64], [-10.38, 11.31, 32.21], [-10.28, 5.09, 32.51], [-8.3, 9.94, 31.13], [-8.31, 3.94, 31.23], [-10.72, 1.3, 30.16], [-0.37, 7.27, 53.8], [-2.37, 8.97, 52.93], [-2.37, 4.21, 52.99], [-0.37, 11.04, 51.8], [-0.37, 5.45, 51.74], [-2.37, 1.62, 50.82], [-2.36, 8.0, 50.55], [-0.37, 3.08, 49.72], [-0.37, 9.92, 49.48], [-2.36, 0.11, 48.65], [-0.37, 5.93, 47.69], [-2.36, 4.12, 46.91], [-2.36, 8.86, 46.7], [-0.37, 2.19, 45.81], [-0.37, 7.5, 45.53], [-2.36, 11.49, 44.81], [-2.36, 5.16, 44.53], [-0.37, 10.12, 43.64], [-0.37, 3.24, 43.42], [-2.36, 1.43, 42.64], [-0.37, 7.24, 41.69], [-2.36, 9.05, 40.91], [-2.36, 4.31, 40.7], [-0.37, 10.98, 39.8], [-0.37, 5.67, 39.53], [-2.36, 1.68, 38.8], [-2.36, 8.01, 38.53], [-0.37, 3.05, 37.63], [-0.37, 9.93, 37.42], [-2.36, 0.11, 36.64], [-0.35, 5.87, 35.63], [-2.36, 4.14, 35.0], [-2.36, 8.91, 34.63], [-0.23, 2.04, 33.67], [-0.34, 7.49, 33.59], [-2.46, 11.12, 32.75], [-2.34, 5.09, 32.51], [-0.55, 9.92, 31.33], [-0.34, 3.14, 31.32], [-2.35, 1.49, 30.74]], "largest_force_eV_per_A": 0.038}, "notes_on_the_results": {"warnings": ["Sr₃As₄'s bare levels, and so the dipole, are those of its partly filled plane, and may be far from a real surface's. So may the line-up, where the crystals hardly bond.", "The crystals have begun to react or mix, and the values include that. These atoms have lost at least half of their shortest bonds to their own crystal, and are bonded to the other: 1 Se of Sb₂Se₃ (from Sb to Sr)."]}, "run_times": ["structure search with the learned potential PET-MAD and D3 (232 atoms): 505 s on 16 vCPUs (AMD EPYC).", "r²SCAN+rVV10 potentials and edges of a bulk crystal in our DFT code, 2 runs (14 to 20 atoms): 22 to 27 s each on 16 vCPUs (AMD EPYC).", "HSE06 band edges of a bulk crystal in our DFT code, 2 runs (14 to 20 atoms): 25 to 43 s each on 16 vCPUs (AMD EPYC).", "r²SCAN+rVV10 relaxation of a slab in our DFT code, 3 runs (112 to 232 atoms): 138 to 2,363 s each on 16 vCPUs (AMD EPYC).", "r²SCAN+rVV10 single point of a slab in our DFT code, 3 runs (112 to 232 atoms): 69 to 563 s each on 16 vCPUs (AMD EPYC)."]}